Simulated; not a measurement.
{"series": "Adsorption of the compounds SiX4 on amorphous SiO₂ with 4.1 Si–CH₃ per nm²", "what_changes": "the ligands", "about": "These values are gathered from the members' own records, and the series may have further members that aren't given here. A pair of members is compared in the methods that have both. The methods disagree on it if two put it in opposite orders, each by more than any stated margin, and it's otherwise too close to tell if one is within that margin. Signs are counted likewise. A percentage is null where the mean size is within the margin. Agreement between methods doesn't show that they're right.", "quantities": [{"quantity": "adsorption energy, in eV", "methods_and_checks": ["Plane-wave PAW DFT, with one adsorbate in a periodic slab's cell. A learned potential proposed the poses, r²SCAN+rVV10 relaxed the best, and the other functionals took its lowest structure, which they relaxed again on metals and left as it was elsewhere, so another form may be lower in them. Each value is for the lowest structure found in which the adsorbate stays whole, counted from the clean slab and the free adsorbate, and is negative for binding. A member that reacted in every start, or in effect in its lowest structure, is missing. Reactions weren't searched for and no barrier was calculated, so a member with no remark on a lower product may be only metastable too. Members can also differ in their cell, as each one's coverage shows, and unlike surfaces in their slab's thickness and in how fully they're ended."], "members": [{"member": "SiH4", "note": "0.7 per nm²; no bond to the surface, reaching below the outermost atoms; its class is unchecked against measurements", "r²SCAN+rVV10": -0.28, "rev-vdW-DF2": -0.3, "RPBE-D3": -0.31, "HSE06-D3": -0.4, "ωB97M-V": -0.34}, {"member": "SiF4", "note": "0.7 per nm²; no bond to the surface, reaching below the outermost atoms; its class is unchecked against measurements", "r²SCAN+rVV10": -0.42, "rev-vdW-DF2": -0.32, "RPBE-D3": -0.32, "HSE06-D3": -0.42, "ωB97M-V": -0.41}, {"member": "SiCl4", "note": "0.7 per nm²; no bond to the surface, reaching below the outermost atoms; the search also met a lower product of a reaction, at -1.76 eV in r²SCAN+rVV10; its class is unchecked against measurements", "r²SCAN+rVV10": -0.4, "rev-vdW-DF2": -0.38, "RPBE-D3": -0.43, "HSE06-D3": -0.55, "ωB97M-V": -0.46}, {"member": "SiMe4", "note": "0.7 per nm²; no bond to the surface, reaching below the outermost atoms; its class is unchecked against measurements", "r²SCAN+rVV10": -0.36, "rev-vdW-DF2": -0.35, "RPBE-D3": -0.44, "HSE06-D3": -0.48, "ωB97M-V": -0.42}, {"member": "Si(OEt)4", "note": "0.7 per nm²; no bond to the surface, reaching below the outermost atoms; its class is unchecked against measurements", "r²SCAN+rVV10": -0.78, "rev-vdW-DF2": -0.71, "RPBE-D3": -0.81, "HSE06-D3": -0.89, "ωB97M-V": -0.88}], "agreement": {"margin": 0.05, "all methods": {"on_each_member's_sign": {"agree": 5, "disagree": 0}, "on_each_pair's_order": {"agree": 5, "disagree": 1, "too_close_to_tell": 4}}, "rev-vdW-DF2 against r²SCAN+rVV10": {"on_each_member's_sign": {"agree": 5, "disagree": 0}, "on_each_pair's_order": {"agree": 5, "disagree": 0, "too_close_to_tell": 5}, "mean_difference": 0.036, "mean_absolute_difference_as_percent_of_the_mean_size": 9.8, "mean_absolute_difference_in_changes_between_members_as_percent_of_their_mean_size": 28.3}, "RPBE-D3 against r²SCAN+rVV10": {"on_each_member's_sign": {"agree": 5, "disagree": 0}, "on_each_pair's_order": {"agree": 6, "disagree": 1, "too_close_to_tell": 3}, "mean_difference": -0.014, "mean_absolute_difference_as_percent_of_the_mean_size": 12.1, "mean_absolute_difference_in_changes_between_members_as_percent_of_their_mean_size": 34.0}, "HSE06-D3 against r²SCAN+rVV10": {"on_each_member's_sign": {"agree": 5, "disagree": 0}, "on_each_pair's_order": {"agree": 6, "disagree": 1, "too_close_to_tell": 3}, "mean_difference": -0.1, "mean_absolute_difference_as_percent_of_the_mean_size": 22.3, "mean_absolute_difference_in_changes_between_members_as_percent_of_their_mean_size": 29.2}, "ωB97M-V against r²SCAN+rVV10": {"on_each_member's_sign": {"agree": 5, "disagree": 0}, "on_each_pair's_order": {"agree": 7, "disagree": 0, "too_close_to_tell": 3}, "mean_difference": -0.054, "mean_absolute_difference_as_percent_of_the_mean_size": 12.9, "mean_absolute_difference_in_changes_between_members_as_percent_of_their_mean_size": 20.8}}}]}